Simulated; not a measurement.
{"material": "F-43m BP(110) on Pa-3 PtP₂(110)", "family": "junctions of semiconductors and insulators", "design": {"substrate": "PtP2", "film": "BP", "fit": 1}, "method": "One abrupt interface between two stoichiometric slabs in vacuum, at 0 K, with the film strained to the substrate. Indices are on the axes of each space group's standard setting. Each crystal was relaxed beforehand in r²SCAN+rVV10 in VASP. The learned potential PET-MAD ranked its faces and endings, and with D3 chose the arrangement, and but for magnetic metals and some other magnets set the film's thinning and inner displacements and each slab's far face, which DFT holds as they are. r²SCAN+rVV10 in our DFT code (PAW, 480 eV, dipole correction) relaxed up to 6 Å on each side of the interface, and the same atoms of each slab alone, for up to three pairs of endings. The values are those of the pair with the highest work of separation less the cost of its two cuts, which is the potential's less what the bare slabs gain in DFT. Band edges are those of the unstrained bulk crystals in HSE06, plus any spin–orbit shift from r²SCAN in VASP, lined up by the atoms' potentials in each slab's middle, and followed to the interface along any field there.", "check_against_measurements": {"summary": "The valence offsets were compared with published measurements on 103 pairs, whatever face was measured, and the conduction offsets on 40, many of them derived from measured gaps. They were 0.91 and 0.93 eV off (root mean square). Half of the valence offsets were within 0.38 eV, but 19 missed by over 1 eV, and the worst by 3.9 eV. Sorted afterwards, those with a face that is said to be made neutral by a partly filled plane, or with a warning of a field, did no better than predicting no change, and those with a gap of over 6 eV were about 1.2 eV off. The work and the dipole are unchecked. About a fifth of the library was added after this comparison: most of its magnets, ordered alloys and semimetals, every crystal of over 24 atoms, and those with Pr, Nd or a noble gas.", "properties": {"valence offset": {"bar": "missed, with a mean error in a change of 0.92 eV, against a bar of 0.35 and 1.76 for predicting no change", "least_change_taken_as_resolved": "0.95 eV"}, "conduction offset": {"bar": "missed, with a mean error in a change of 0.70 eV, against a bar of 0.35 and 1.42 for predicting no change", "least_change_taken_as_resolved": "0.95 eV"}}}, "known_limit": "Our DFT code often warns that a k-mesh, which is shifted off Γ, lacks the crystal's symmetry. For 107 bulk crystals with that warning, the HSE06 gaps were within 0.1 eV of VASP's. Its effect on the slabs is untested.", "warnings": ["Nothing tests how far the two crystals would react in time, or whether this interface could be grown. Other faces, endings or oxygen contents can give very different values."], "caution": "Some of these results are doubtful; see the notes after them.", "substrate": {"formula": "PtP2", "space_group": "Pa-3", "lattice_lengths_A": [5.713, 5.713, 5.713], "face": "(110)", "cells_in_the_ending": 1, "outer_planes_before_relaxing": "P, Pt₂P₂ at 0.9 Å, P₂ at 1.9 Å, Pt₂P₂ at 2.9 Å (the cut goes through a plane of P₂, and leaves it partly filled, with P)", "on_the_relaxed_bare_face": "each element's outermost atom lies at a depth of 0.0 Å for P and 1.0 Å for Pt", "hse06_gap_eV": 1.76, "r2scan_rvv10_gap_without_spin_orbit_coupling_eV": 1.41, "spin_orbit_coupling_included": true, "bare_ionisation_energy_eV": 5.85, "bare_electron_affinity_eV": 4.09}, "film": {"formula": "BP", "space_group": "F-43m", "lattice_lengths_A": [4.527, 4.527, 4.527], "face": "(110)", "cells_in_the_ending": 1, "outer_planes_before_relaxing": "BP, BP at 1.6 Å", "on_the_relaxed_bare_face": "each element's outermost atom lies at a depth of 0.0 Å for P and 0.4 Å for B", "note": "The lattice lengths are the unstrained crystal's, and the bare levels the strained film's.", "hse06_gap_eV": 1.95, "r2scan_rvv10_gap_without_spin_orbit_coupling_eV": 1.38, "spin_orbit_coupling_included": false, "bare_ionisation_energy_eV": 6.34, "bare_electron_affinity_eV": 4.39}, "fit": "3 cells of BP(110) on 1 of PtP₂(110), with [1-1-2] along [001], in 46.2 Å² and 150 atoms; the film is strained by +3.0% and +3.0% in the plane and −0.8% along its normal", "values": {"valence_offset_eV": -0.04, "conduction_offset_eV": 0.15, "work_of_separation_J_per_m2": 2.39, "shortest_distance_across_A": 1.97, "interface_dipole_eV": 0.45, "alignment": "between types I and II, as the two valence edges are nearly level"}, "standard_errors": {}, "definitions": {"valence_offset_eV": "The film's valence edge less the substrate's.", "conduction_offset_eV": "The film's conduction edge less the substrate's.", "work_of_separation_J_per_m2": "The energy to part the interface into two relaxed slabs, with the film still strained.", "shortest_distance_across_A": "The shortest distance between an atom of the substrate and one of the film.", "interface_dipole_eV": "How far joining raises the film's levels against the substrate's, from where a common vacuum level puts them."}, "search": ["the learned potential PET-MAD, with D3's dispersion, relaxed 32 placings, and has a work of separation of 2.58 J/m² for this one", "PtP₂ ends, before relaxing and in one cell of its face, in P, Pt₂P₂ at 0.9 Å, P₂ at 1.9 Å, Pt₂P₂ at 2.9 Å (the cut goes through a plane of P₂, and leaves it partly filled, with P)", "BP ends, before relaxing and in one cell of its face, in BP, BP at 1.6 Å"], "other_endings": [], "bonding": "shortest distance across 1.97 Å (B–P, the film's atom first); contacts within 1.17 times their covalent radii and 0.7 Å of both atoms' shortest: B–P 4.3 per nm² at 1.97–2.10 Å, P–P 2.2 per nm² at 2.11 Å, B–Pt 2.2 per nm² at 2.16 Å, P–Pt 4.3 per nm² at 2.47–2.68 Å", "structure": {"cell_A": [[5.713, 0.0, 0.0], [0.0, 8.079, 0.0], [0.0, 0.0, 57.6]], "symbols": "P Pt Pt P P P P Pt Pt P P P P Pt Pt P P P P Pt Pt P P P P Pt Pt P P P P Pt Pt P P P P Pt Pt P P P P Pt Pt P P P P Pt Pt P P P P Pt Pt P P P P Pt Pt P P P B P B P B P B P B P B P B P B P B P B P B P B P B P B P B P B P B P B P B P B P B P B P B P B P B P B P B P B P B P B P B P B P B P B P B P B P B P B P B P B P B P B P", "substrate_atoms": 66, "positions_from_the_learned_potential_A": [[3.56, 0.91, 6.96], [0.05, 3.97, 7.96], [5.61, 0.21, 7.93], [2.21, 4.77, 7.67], [3.59, 3.02, 7.9], [2.2, 0.08, 8.56], [5.08, 6.11, 8.74], [2.84, 2.01, 9.94], [2.87, 6.04, 9.69], [5.06, 1.16, 9.91], [0.66, 2.87, 9.84], [0.62, 6.07, 10.58], [3.48, 4.07, 10.93], [5.71, 8.06, 11.83], [5.71, 4.06, 11.8], [2.22, 0.84, 11.86], [3.48, 7.16, 11.79], [2.23, 4.04, 12.71], [5.08, 2.02, 12.95], [2.86, 6.06, 13.84], [2.86, 2.02, 13.84], [5.08, 5.17, 13.84], [0.63, 6.95, 13.84], [0.63, 2.02, 14.73], [3.48, 0.0, 14.97], [0.0, 4.04, 15.86], [0.0, 0.0, 15.86], [2.23, 4.93, 15.86], [3.48, 3.15, 15.86], [2.23, 0.0, 16.75], [5.08, 6.06, 16.99], [2.86, 2.02, 17.88], [2.86, 6.06, 17.88], [5.08, 1.13, 17.88], [0.63, 2.91, 17.88], [0.63, 6.06, 18.76], [3.48, 4.04, 19.01], [0.0, 0.0, 19.9], [0.0, 4.04, 19.9], [2.23, 0.89, 19.9], [3.48, 7.19, 19.9], [2.23, 4.04, 20.78], [5.08, 2.02, 21.03], [2.86, 6.06, 21.92], [2.86, 2.02, 21.92], [5.08, 5.17, 21.92], [0.63, 6.95, 21.92], [0.63, 2.02, 22.8], [3.48, 0.0, 23.05], [0.0, 4.04, 23.92], [0.0, 8.08, 23.93], [2.23, 4.93, 23.95], [3.49, 3.15, 23.93], [2.23, 0.0, 24.82], [5.08, 6.07, 25.06], [2.89, 2.01, 25.91], [2.86, 6.08, 25.97], [5.1, 1.13, 25.96], [0.66, 2.89, 25.89], [0.63, 6.05, 26.84], [3.57, 4.04, 27.01], [5.71, 8.02, 27.95], [0.05, 4.03, 27.87], [2.19, 0.94, 28.09], [3.52, 7.24, 28.09], [2.19, 3.63, 28.54], [2.07, 3.74, 50.2], [0.35, 4.55, 50.64], [5.11, 3.87, 48.98], [3.25, 4.58, 48.98], [2.24, 3.87, 47.38], [0.34, 4.55, 47.38], [5.09, 3.87, 45.79], [3.2, 4.55, 45.79], [2.24, 3.87, 44.21], [0.34, 4.55, 44.21], [5.09, 3.87, 42.62], [3.2, 4.55, 42.62], [2.24, 3.87, 41.03], [0.34, 4.55, 41.03], [5.09, 3.87, 39.44], [3.2, 4.55, 39.44], [2.24, 3.87, 37.85], [0.34, 4.55, 37.85], [5.09, 3.87, 36.27], [3.2, 4.55, 36.27], [2.23, 3.87, 34.7], [0.34, 4.55, 34.68], [5.09, 3.86, 33.1], [3.2, 4.56, 33.14], [2.23, 3.88, 31.6], [0.34, 4.54, 31.5], [5.08, 3.86, 29.93], [3.22, 4.59, 30.1], [3.97, 1.05, 50.2], [2.26, 1.86, 50.64], [1.3, 1.18, 48.98], [5.15, 1.88, 48.98], [4.14, 1.17, 47.38], [2.25, 1.85, 47.38], [1.28, 1.18, 45.79], [5.1, 1.86, 45.79], [4.14, 1.18, 44.21], [2.25, 1.86, 44.21], [1.28, 1.18, 42.62], [5.1, 1.86, 42.62], [4.14, 1.18, 41.03], [2.25, 1.86, 41.03], [1.28, 1.18, 39.44], [5.1, 1.86, 39.44], [4.14, 1.18, 37.85], [2.25, 1.86, 37.85], [1.28, 1.18, 36.27], [5.1, 1.86, 36.27], [4.16, 1.18, 34.66], [2.26, 1.85, 34.68], [1.32, 1.18, 33.08], [5.14, 1.85, 33.06], [4.2, 1.17, 31.46], [2.34, 1.89, 31.52], [1.41, 1.14, 30.02], [5.24, 1.82, 29.85], [0.16, 6.44, 50.2], [4.16, 7.24, 50.64], [3.2, 6.56, 48.98], [1.34, 7.27, 48.98], [0.33, 6.56, 47.38], [4.15, 7.24, 47.38], [3.19, 6.56, 45.79], [1.3, 7.24, 45.79], [0.33, 6.56, 44.21], [4.15, 7.24, 44.21], [3.19, 6.56, 42.62], [1.3, 7.24, 42.62], [0.33, 6.56, 41.03], [4.15, 7.24, 41.03], [3.19, 6.56, 39.44], [1.3, 7.24, 39.44], [0.33, 6.56, 37.85], [4.15, 7.24, 37.85], [3.19, 6.56, 36.27], [1.3, 7.24, 36.27], [0.32, 6.56, 34.68], [4.14, 7.25, 34.67], [3.16, 6.57, 33.08], [1.27, 7.24, 33.09], [0.25, 6.54, 31.52], [4.1, 7.25, 31.46], [3.05, 6.56, 29.88], [1.19, 7.27, 30.01]], "relaxed_positions_A": [[3.56, 0.91, 6.96], [0.05, 3.97, 7.96], [5.61, 0.21, 7.93], [2.21, 4.77, 7.67], [3.59, 3.02, 7.9], [2.2, 0.08, 8.56], [5.08, 6.11, 8.74], [2.84, 2.01, 9.94], [2.87, 6.04, 9.69], [5.06, 1.16, 9.91], [0.66, 2.87, 9.84], [0.62, 6.07, 10.58], [3.48, 4.07, 10.93], [5.71, 8.06, 11.83], [5.71, 4.06, 11.8], [2.22, 0.84, 11.86], [3.48, 7.16, 11.79], [2.23, 4.04, 12.71], [5.08, 2.02, 12.95], [2.86, 6.06, 13.84], [2.86, 2.02, 13.84], [5.08, 5.17, 13.84], [0.63, 6.95, 13.84], [0.63, 2.02, 14.73], [3.48, 0.0, 14.97], [0.0, 4.04, 15.86], [0.0, 0.0, 15.86], [2.23, 4.93, 15.86], [3.48, 3.15, 15.86], [2.23, 0.0, 16.75], [5.08, 6.06, 16.99], [2.86, 2.02, 17.88], [2.86, 6.06, 17.88], [5.08, 1.13, 17.88], [0.63, 2.91, 17.88], [0.63, 6.06, 18.76], [3.48, 4.04, 19.01], [0.0, 0.0, 19.9], [0.0, 4.04, 19.9], [2.23, 0.89, 19.9], [3.48, 7.19, 19.9], [2.23, 4.04, 20.78], [5.08, 2.02, 21.03], [2.86, 6.06, 21.92], [2.86, 2.02, 21.92], [5.08, 5.17, 21.92], [0.63, 6.95, 21.92], [0.63, 2.02, 22.8], [3.48, 0.0, 23.05], [0.0, 4.04, 23.92], [0.01, 8.07, 23.95], [2.24, 4.94, 23.95], [3.49, 3.14, 23.93], [2.23, -0.0, 24.84], [5.08, 6.06, 25.07], [2.88, 2.01, 25.92], [2.86, 6.06, 25.98], [5.1, 1.13, 25.99], [0.66, 2.91, 25.9], [0.64, 6.05, 26.87], [3.54, 4.02, 27.03], [5.72, 8.02, 27.97], [0.02, 4.07, 27.89], [2.2, 0.94, 28.09], [3.52, 7.22, 28.1], [2.13, 3.67, 28.58], [2.06, 3.75, 50.23], [0.35, 4.56, 50.67], [5.1, 3.88, 49.02], [3.25, 4.59, 49.01], [2.23, 3.88, 47.41], [0.34, 4.56, 47.42], [5.09, 3.88, 45.83], [3.2, 4.56, 45.83], [2.23, 3.88, 44.24], [0.34, 4.56, 44.24], [5.09, 3.88, 42.65], [3.2, 4.56, 42.65], [2.23, 3.88, 41.06], [0.34, 4.56, 41.06], [5.09, 3.88, 39.47], [3.2, 4.56, 39.47], [2.23, 3.88, 37.89], [0.34, 4.56, 37.89], [5.09, 3.88, 36.3], [3.2, 4.56, 36.3], [2.23, 3.88, 34.73], [0.34, 4.56, 34.71], [5.08, 3.87, 33.12], [3.19, 4.57, 33.17], [2.22, 3.9, 31.62], [0.32, 4.54, 31.52], [5.06, 3.9, 29.94], [3.21, 4.61, 30.13], [3.97, 1.06, 50.23], [2.25, 1.87, 50.67], [1.29, 1.19, 49.02], [5.15, 1.9, 49.01], [4.14, 1.18, 47.41], [2.24, 1.87, 47.42], [1.28, 1.19, 45.83], [5.1, 1.87, 45.83], [4.14, 1.19, 44.24], [2.24, 1.87, 44.24], [1.28, 1.19, 42.65], [5.1, 1.87, 42.65], [4.14, 1.19, 41.06], [2.24, 1.87, 41.06], [1.28, 1.19, 39.47], [5.1, 1.87, 39.47], [4.14, 1.19, 37.89], [2.24, 1.87, 37.89], [1.28, 1.19, 36.3], [5.1, 1.87, 36.3], [4.16, 1.19, 34.69], [2.26, 1.86, 34.71], [1.32, 1.19, 33.1], [5.14, 1.86, 33.08], [4.2, 1.18, 31.47], [2.35, 1.9, 31.53], [1.42, 1.15, 30.02], [5.25, 1.82, 29.83], [0.16, 6.45, 50.23], [4.16, 7.25, 50.67], [3.2, 6.58, 49.02], [1.34, 7.28, 49.01], [0.33, 6.57, 47.41], [4.15, 7.25, 47.42], [3.19, 6.58, 45.83], [1.29, 7.26, 45.83], [0.33, 6.58, 44.24], [4.15, 7.26, 44.24], [3.19, 6.58, 42.65], [1.29, 7.26, 42.65], [0.33, 6.58, 41.06], [4.15, 7.26, 41.06], [3.19, 6.58, 39.47], [1.29, 7.26, 39.47], [0.33, 6.58, 37.89], [4.15, 7.26, 37.89], [3.19, 6.58, 36.3], [1.29, 7.26, 36.3], [0.32, 6.58, 34.71], [4.14, 7.26, 34.69], [3.16, 6.58, 33.1], [1.26, 7.25, 33.11], [0.24, 6.55, 31.54], [4.09, 7.26, 31.48], [3.04, 6.56, 29.89], [1.18, 7.28, 30.02]], "largest_force_eV_per_A": 0.04}, "notes_on_the_results": {"warnings": ["Alone, the slab of PtP₂ has states deep in its gap, as a face that isn't fully reconstructed does. Its bare levels, the dipole and the work may therefore be far from a real surface's, and so may the line-up where the crystals hardly bond."]}, "run_times": ["structure search with the learned potential PET-MAD and D3 (150 atoms): 502 s on 16 vCPUs (AMD EPYC).", "r²SCAN+rVV10 potentials and edges of a bulk crystal in our DFT code, 2 runs (2 to 12 atoms): 4 to 6 s each on 16 vCPUs (AMD EPYC, Intel Xeon).", "HSE06 band edges of a bulk crystal in our DFT code, 2 runs (2 to 12 atoms): 7 s each on 16 vCPUs (AMD EPYC, Intel Xeon).", "r²SCAN+rVV10 relaxation of a slab in our DFT code, 3 runs (66 to 150 atoms): 93 to 339 s each on 16 vCPUs (Intel Xeon).", "r²SCAN+rVV10 single point of a slab in our DFT code, 3 runs (66 to 150 atoms): 39 to 324 s each on 16 vCPUs (Intel Xeon)."]}